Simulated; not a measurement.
{"material": "I4/mmm Th₂N₂Te(101) on I4₁/amd ZrSiO₄(100)", "family": "junctions of semiconductors and insulators", "design": {"substrate": "ZrSiO4", "film": "Th2N2Te", "fit": 1}, "method": "One abrupt interface between two stoichiometric slabs in vacuum, at 0 K, with the film strained to the substrate. Indices are on the axes of each space group's standard setting. Each crystal was relaxed beforehand in r²SCAN+rVV10 in VASP. The learned potential PET-MAD ranked its faces and endings, and with D3 chose the arrangement, and but for magnetic metals and some other magnets set the film's thinning and inner displacements and each slab's far face, which DFT holds as they are. r²SCAN+rVV10 in our DFT code (PAW, 480 eV, dipole correction) relaxed up to 6 Å on each side of the interface, and the same atoms of each slab alone, for up to three pairs of endings. The values are those of the pair with the highest work of separation less the cost of its two cuts, which is the potential's less what the bare slabs gain in DFT. Band edges are those of the unstrained bulk crystals in HSE06, plus any spin–orbit shift from r²SCAN in VASP, lined up by the atoms' potentials in each slab's middle, and followed to the interface along any field there.", "check_against_measurements": {"summary": "The valence offsets were compared with published measurements on 103 pairs, whatever face was measured, and the conduction offsets on 40, many of them derived from measured gaps. They were 0.91 and 0.93 eV off (root mean square). Half of the valence offsets were within 0.38 eV, but 19 missed by over 1 eV, and the worst by 3.9 eV. Sorted afterwards, those with a face that is said to be made neutral by a partly filled plane, or with a warning of a field, did no better than predicting no change, and those with a gap of over 6 eV were about 1.2 eV off. The work and the dipole are unchecked. About a fifth of the library was added after this comparison: most of its magnets, ordered alloys and semimetals, every crystal of over 24 atoms, and those with Pr, Nd or a noble gas.", "properties": {"valence offset": {"bar": "missed, with a mean error in a change of 0.92 eV, against a bar of 0.35 and 1.76 for predicting no change", "least_change_taken_as_resolved": "0.95 eV"}, "conduction offset": {"bar": "missed, with a mean error in a change of 0.70 eV, against a bar of 0.35 and 1.42 for predicting no change", "least_change_taken_as_resolved": "0.95 eV"}}}, "known_limit": "Our DFT code often warns that a k-mesh, which is shifted off Γ, lacks the crystal's symmetry. For 107 bulk crystals with that warning, the HSE06 gaps were within 0.1 eV of VASP's. Its effect on the slabs is untested.", "warnings": ["Nothing tests how far the two crystals would react in time, or whether this interface could be grown. Other faces, endings or oxygen contents can give very different values."], "substrate": {"formula": "ZrSiO4", "space_group": "I4_1/amd", "lattice_lengths_A": [6.605, 6.605, 5.99], "face": "(100)", "cells_in_the_ending": 1, "outer_planes_before_relaxing": "O₂, Zr₂Si₂O₄ at 1.2 Å, O₂ at 2.4 Å", "on_the_relaxed_bare_face": "each element's outermost atom lies at a depth of 0.0 Å for O, 1.1 Å for Si and 1.2 Å for Zr", "hse06_gap_eV": 6.49, "r2scan_rvv10_gap_without_spin_orbit_coupling_eV": 5.27, "spin_orbit_coupling_included": true, "bare_ionisation_energy_eV": 9.01, "bare_electron_affinity_eV": 2.52}, "film": {"formula": "Th2N2Te", "space_group": "I4/mmm", "lattice_lengths_A": [4.096, 4.096, 13.086], "face": "(101)", "cells_in_the_ending": 1, "outer_planes_before_relaxing": "Th, N at 0.3 Å, Te at 1.3 Å, N at 2.3 Å", "on_the_relaxed_bare_face": "each element's outermost atom lies at a depth of 0.0 Å for Th, 0.1 Å for N and 1.2 Å for Te", "note": "The lattice lengths are the unstrained crystal's, and the bare levels the strained film's.", "hse06_gap_eV": 2.05, "r2scan_rvv10_gap_without_spin_orbit_coupling_eV": 1.98, "spin_orbit_coupling_included": true, "bare_ionisation_energy_eV": 2.95, "bare_electron_affinity_eV": 0.9}, "fit": "3 cells of Th₂N₂Te(101) on 2 of ZrSiO₄(100), with [13-1] along [01-1], in 79.1 Å² and 219 atoms; the film is strained by −2.5% and −3.6% in the plane and +2.3% along its normal", "values": {"valence_offset_eV": 4.11, "conduction_offset_eV": -0.34, "work_of_separation_J_per_m2": 0.89, "shortest_distance_across_A": 1.99, "interface_dipole_eV": -1.95, "alignment": "straddling (type I), with the lower conduction edge in Th₂N₂Te and the higher valence edge in Th₂N₂Te"}, "standard_errors": {}, "definitions": {"valence_offset_eV": "The film's valence edge less the substrate's.", "conduction_offset_eV": "The film's conduction edge less the substrate's.", "work_of_separation_J_per_m2": "The energy to part the interface into two relaxed slabs, with the film still strained.", "shortest_distance_across_A": "The shortest distance between an atom of the substrate and one of the film.", "interface_dipole_eV": "How far joining raises the film's levels against the substrate's, from where a common vacuum level puts them."}, "search": ["the learned potential PET-MAD, with D3's dispersion, relaxed 32 placings, and has a work of separation of 1.09 J/m² for this one", "ZrSiO₄ ends, before relaxing and in one cell of its face, in O₂, Zr₂Si₂O₄ at 1.2 Å, O₂ at 2.4 Å", "Th₂N₂Te ends, before relaxing and in one cell of its face, in Th, N at 0.3 Å, Te at 1.3 Å, N at 2.3 Å"], "other_endings": [], "bonding": "shortest distance across 1.99 Å (N–Zr, the film's atom first); contacts within 1.17 times their covalent radii and 0.7 Å of both atoms' shortest: N–Zr 1.3 per nm² at 1.99 Å, Th–O 5.1 per nm² at 2.46–2.89 Å, Th–Zr 2.5 per nm² at 3.93 Å", "structure": {"cell_A": [[5.99, 6.605, 0.0], [-5.99, 6.605, 0.0], [0.0, 0.0, 53.76]], "symbols": "O O Zr Zr Si Si O O O O O O O O Zr Zr Si Si O O O O O O O O Zr Zr Si Si O O O O O O O O Zr Zr Si Si O O O O O O O O Zr Zr Si Si O O O O O O O O Zr Zr Si Si O O O O O O O O Zr Zr Si Si O O O O O O O O Zr Zr Si Si O O O O O O O O Zr Zr Si Si O O O O O O O O Zr Zr Si Si O O O O O O O O Zr Zr Si Si O O O O O O O O Zr Zr Si Si O O O O O O Th N Te N Th Th N Te N Th Th N Te N Th Th N Te N Th Th N Te N Th Th N Te N Th Th N Te N Th Th N Te N Th Th N Te N Th Th N Te N Th Th N Te N Th Th N Te N Th Th N Te N Th Th N Te N Th Th N Te N Th", "substrate_atoms": 144, "positions_from_the_learned_potential_A": [[-1.24, 9.91, 7.32], [-0.26, 6.6, 7.32], [-4.56, 6.6, 8.54], [-2.92, 9.91, 8.54], [-0.03, 3.3, 8.38], [-1.47, 6.6, 8.38], [1.11, 2.11, 8.36], [-2.6, 7.79, 8.36], [1.11, 4.49, 8.36], [3.39, 5.41, 8.36], [-0.49, 6.6, 9.72], [-1.01, 9.91, 9.72], [-4.09, 6.6, 10.57], [2.59, 3.3, 10.57], [-1.48, 9.91, 11.79], [5.97, 6.61, 11.79], [-3.0, 6.6, 11.79], [1.51, 3.3, 11.79], [4.06, 5.38, 11.79], [0.44, 4.52, 11.79], [-1.93, 7.83, 11.79], [0.44, 2.08, 11.79], [2.57, 3.3, 13.01], [-4.07, 6.61, 13.01], [-1.07, 9.91, 13.88], [-0.42, 6.61, 13.88], [-4.49, 6.61, 15.09], [2.99, 3.3, 15.09], [0.0, 3.3, 15.09], [-1.5, 6.61, 15.09], [1.07, 2.08, 15.09], [-2.57, 7.82, 15.09], [1.07, 4.52, 15.09], [3.42, 5.39, 15.09], [-0.42, 6.61, 16.31], [-1.07, 9.91, 16.31], [-4.07, 6.61, 17.18], [2.57, 3.3, 17.18], [-1.5, 9.91, 18.4], [0.0, 0.0, 18.4], [-2.99, 6.61, 18.4], [1.5, 3.3, 18.4], [4.07, 5.39, 18.4], [0.42, 4.52, 18.4], [-1.92, 7.82, 18.4], [0.42, 2.08, 18.4], [2.57, 3.3, 19.61], [-4.07, 6.61, 19.61], [-1.07, 9.91, 20.48], [-0.42, 6.61, 20.48], [-4.48, 6.61, 21.65], [2.99, 3.31, 21.63], [-0.01, 3.3, 21.68], [-1.5, 6.61, 21.68], [1.06, 2.08, 21.72], [-2.56, 7.83, 21.71], [1.05, 4.53, 21.72], [3.43, 5.38, 21.7], [-0.43, 6.63, 22.92], [-1.05, 9.9, 22.95], [-4.02, 6.58, 23.79], [2.56, 3.32, 23.72], [-1.57, 9.92, 24.93], [-5.95, 6.58, 24.92], [-3.02, 6.61, 25.09], [1.48, 3.32, 24.94], [4.07, 5.39, 25.11], [0.39, 4.52, 24.97], [-1.89, 7.81, 25.14], [0.39, 2.1, 24.97], [2.54, 3.25, 26.13], [1.81, 6.69, 26.22], [-1.24, 3.3, 7.32], [5.73, 6.6, 7.32], [1.43, 6.6, 8.54], [-2.92, 3.3, 8.54], [-0.03, 9.91, 8.38], [4.52, 6.6, 8.38], [1.11, 8.72, 8.36], [3.39, 7.79, 8.36], [1.11, 11.1, 8.36], [-2.6, 5.41, 8.36], [5.5, 6.6, 9.72], [-1.01, 3.3, 9.72], [1.9, 6.6, 10.57], [2.59, 9.91, 10.57], [-1.48, 3.3, 11.79], [-0.02, 6.61, 11.79], [2.99, 6.6, 11.79], [1.51, 9.91, 11.79], [-1.93, 5.38, 11.79], [0.44, 11.13, 11.79], [4.06, 7.83, 11.79], [0.44, 8.69, 11.79], [2.57, 9.91, 13.01], [1.92, 6.61, 13.01], [-1.07, 3.3, 13.88], [5.57, 6.61, 13.88], [1.5, 6.61, 15.09], [-2.99, 3.3, 15.09], [0.0, 9.91, 15.09], [4.49, 6.61, 15.09], [1.07, 8.69, 15.09], [3.42, 7.82, 15.09], [1.07, 11.13, 15.09], [-2.57, 5.39, 15.09], [5.57, 6.61, 16.31], [-1.07, 3.3, 16.31], [1.92, 6.61, 17.18], [2.57, 9.91, 17.18], [-1.5, 3.3, 18.4], [0.0, 6.61, 18.4], [2.99, 6.61, 18.4], [1.5, 9.91, 18.4], [-1.92, 5.39, 18.4], [0.42, 11.13, 18.4], [4.07, 7.82, 18.4], [0.42, 8.69, 18.4], [2.57, 9.91, 19.61], [1.92, 6.61, 19.61], [-1.07, 3.3, 20.48], [5.57, 6.61, 20.48], [1.51, 6.61, 21.64], [2.98, 9.91, 21.65], [0.0, 9.91, 21.69], [4.49, 6.61, 21.68], [1.06, 8.69, 21.71], [3.43, 7.82, 21.71], [1.06, 11.13, 21.71], [-2.56, 5.39, 21.71], [5.55, 6.59, 22.93], [-1.1, 3.31, 22.91], [1.98, 6.63, 23.78], [2.52, 9.89, 23.8], [-1.52, 3.32, 24.92], [0.06, 6.62, 24.89], [2.95, 6.6, 25.09], [1.55, 9.91, 25.13], [-1.89, 5.42, 25.13], [0.43, 11.12, 25.14], [4.12, 7.77, 25.23], [0.38, 8.74, 25.24], [2.79, 9.88, 26.19], [-4.19, 6.71, 26.21], [-2.39, 5.75, 46.44], [-0.4, 4.77, 46.35], [3.61, 8.17, 45.35], [-2.39, 5.11, 44.36], [-0.39, 3.96, 44.12], [5.59, 6.7, 42.61], [-0.39, 5.54, 42.34], [3.6, 9.13, 41.36], [-0.4, 12.76, 40.37], [-0.39, 5.06, 40.04], [-0.4, 1.18, 38.7], [3.6, 6.69, 38.36], [-2.39, 3.7, 37.36], [-0.4, 0.73, 36.38], [3.6, 6.24, 36.04], [-0.4, 2.36, 34.7], [3.6, 7.86, 34.36], [-2.39, 4.88, 33.36], [-0.4, 1.92, 32.38], [3.61, 7.37, 32.07], [-0.42, 3.44, 30.47], [3.58, 8.93, 30.33], [-2.45, 5.92, 29.55], [-0.47, 2.73, 28.18], [3.46, 8.31, 28.15], [1.6, 5.75, 46.44], [3.6, 4.77, 46.35], [-4.38, 8.17, 45.35], [1.6, 5.11, 44.36], [-2.39, 10.57, 44.12], [-2.4, 6.7, 42.61], [3.6, 5.54, 42.34], [1.6, 2.53, 41.36], [-2.39, 6.16, 40.37], [3.6, 5.06, 40.04], [-2.4, 7.79, 38.7], [-4.39, 6.69, 38.36], [1.6, 3.7, 37.36], [-2.39, 7.34, 36.38], [-4.39, 6.24, 36.04], [-2.4, 8.97, 34.7], [-4.39, 7.86, 34.36], [1.6, 4.88, 33.36], [-2.41, 8.5, 32.42], [-4.4, 7.4, 32.05], [-2.36, 10.05, 30.59], [1.6, 2.37, 30.3], [1.64, 5.89, 29.65], [-2.22, 9.27, 28.44], [-4.32, 8.42, 28.07], [-0.4, 12.36, 46.44], [1.6, 11.37, 46.35], [-0.39, 8.17, 45.35], [-0.39, 11.72, 44.36], [1.6, 10.57, 44.12], [1.6, 6.7, 42.61], [-4.39, 5.54, 42.34], [-0.39, 9.13, 41.36], [1.6, 6.16, 40.37], [-4.39, 5.06, 40.04], [1.6, 7.79, 38.7], [-0.4, 6.69, 38.36], [-0.39, 10.31, 37.36], [1.6, 7.34, 36.38], [-0.39, 6.24, 36.04], [1.6, 8.97, 34.7], [-0.4, 7.86, 34.36], [-0.39, 11.49, 33.36], [1.61, 8.49, 32.43], [-0.4, 7.31, 32.13], [1.57, 10.06, 30.63], [-0.39, 8.84, 30.45], [-0.4, 12.6, 29.4], [1.49, 9.28, 28.53], [-0.36, 8.12, 28.36]], "relaxed_positions_A": [[-1.24, 9.91, 7.32], [-0.26, 6.6, 7.32], [-4.56, 6.6, 8.54], [-2.92, 9.91, 8.54], [-0.03, 3.3, 8.38], [-1.47, 6.6, 8.38], [1.11, 2.11, 8.36], [-2.6, 7.79, 8.36], [1.11, 4.49, 8.36], [3.39, 5.41, 8.36], [-0.49, 6.6, 9.72], [-1.01, 9.91, 9.72], [-4.09, 6.6, 10.57], [2.59, 3.3, 10.57], [-1.48, 9.91, 11.79], [5.97, 6.61, 11.79], [-3.0, 6.6, 11.79], [1.51, 3.3, 11.79], [4.06, 5.38, 11.79], [0.44, 4.52, 11.79], [-1.93, 7.83, 11.79], [0.44, 2.08, 11.79], [2.57, 3.3, 13.01], [-4.07, 6.61, 13.01], [-1.07, 9.91, 13.88], [-0.42, 6.61, 13.88], [-4.49, 6.61, 15.09], [2.99, 3.3, 15.09], [0.0, 3.3, 15.09], [-1.5, 6.61, 15.09], [1.07, 2.08, 15.09], [-2.57, 7.82, 15.09], [1.07, 4.52, 15.09], [3.42, 5.39, 15.09], [-0.42, 6.61, 16.31], [-1.07, 9.91, 16.31], [-4.07, 6.61, 17.18], [2.57, 3.3, 17.18], [-1.5, 9.91, 18.4], [0.0, 0.0, 18.4], [-2.99, 6.61, 18.4], [1.5, 3.3, 18.4], [4.07, 5.39, 18.4], [0.42, 4.52, 18.4], [-1.92, 7.82, 18.4], [0.42, 2.08, 18.4], [2.57, 3.3, 19.61], [-4.07, 6.61, 19.61], [-1.07, 9.91, 20.48], [-0.42, 6.61, 20.48], [-4.47, 6.6, 21.7], [2.98, 3.31, 21.64], [-0.05, 3.31, 21.74], [-1.5, 6.61, 21.68], [1.05, 2.09, 21.72], [-2.56, 7.84, 21.7], [1.05, 4.53, 21.71], [3.43, 5.38, 21.69], [-0.44, 6.64, 22.92], [-1.04, 9.9, 22.93], [-4.0, 6.52, 23.83], [2.59, 3.37, 23.68], [-1.58, 9.95, 24.92], [-5.98, 6.62, 24.93], [-3.03, 6.61, 25.16], [1.5, 3.33, 24.88], [4.02, 5.4, 25.08], [0.47, 4.58, 24.98], [-1.92, 7.83, 25.15], [0.47, 2.08, 24.84], [2.55, 3.24, 26.09], [1.8, 6.77, 26.21], [-1.24, 3.3, 7.32], [5.73, 6.6, 7.32], [1.43, 6.6, 8.54], [-2.92, 3.3, 8.54], [-0.03, 9.91, 8.38], [4.52, 6.6, 8.38], [1.11, 8.72, 8.36], [3.39, 7.79, 8.36], [1.11, 11.1, 8.36], [-2.6, 5.41, 8.36], [5.5, 6.6, 9.72], [-1.01, 3.3, 9.72], [1.9, 6.6, 10.57], [2.59, 9.91, 10.57], [-1.48, 3.3, 11.79], [-0.02, 6.61, 11.79], [2.99, 6.6, 11.79], [1.51, 9.91, 11.79], [-1.93, 5.38, 11.79], [0.44, 11.13, 11.79], [4.06, 7.83, 11.79], [0.44, 8.69, 11.79], [2.57, 9.91, 13.01], [1.92, 6.61, 13.01], [-1.07, 3.3, 13.88], [5.57, 6.61, 13.88], [1.5, 6.61, 15.09], [-2.99, 3.3, 15.09], [0.0, 9.91, 15.09], [4.49, 6.61, 15.09], [1.07, 8.69, 15.09], [3.42, 7.82, 15.09], [1.07, 11.13, 15.09], [-2.57, 5.39, 15.09], [5.57, 6.61, 16.31], [-1.07, 3.3, 16.31], [1.92, 6.61, 17.18], [2.57, 9.91, 17.18], [-1.5, 3.3, 18.4], [0.0, 6.61, 18.4], [2.99, 6.61, 18.4], [1.5, 9.91, 18.4], [-1.92, 5.39, 18.4], [0.42, 11.13, 18.4], [4.07, 7.82, 18.4], [0.42, 8.69, 18.4], [2.57, 9.91, 19.61], [1.92, 6.61, 19.61], [-1.07, 3.3, 20.48], [5.57, 6.61, 20.48], [1.51, 6.61, 21.68], [3.0, 9.91, 21.77], [0.02, 9.91, 21.68], [4.5, 6.6, 21.69], [1.05, 8.66, 21.64], [3.42, 7.81, 21.7], [1.05, 11.15, 21.65], [-2.57, 5.4, 21.69], [5.58, 6.57, 22.92], [-1.13, 3.32, 22.95], [1.95, 6.66, 23.77], [2.29, 9.89, 23.71], [-1.35, 3.31, 25.44], [0.02, 6.62, 24.91], [2.95, 6.64, 25.07], [1.47, 9.92, 25.08], [-1.86, 5.46, 25.31], [0.35, 11.14, 25.18], [4.12, 7.78, 25.17], [0.29, 8.76, 25.26], [2.64, 9.85, 26.18], [-4.23, 6.77, 26.25], [-2.68, 5.89, 46.47], [-0.68, 4.91, 46.37], [3.32, 8.31, 45.37], [-2.67, 5.26, 44.39], [-0.68, 4.11, 44.14], [5.31, 6.84, 42.63], [-0.68, 5.68, 42.36], [3.32, 9.27, 41.38], [-0.68, 12.91, 40.4], [-0.68, 5.21, 40.06], [-0.68, 1.32, 38.72], [3.31, 6.83, 38.38], [-2.67, 3.85, 37.39], [-0.68, 0.87, 36.4], [3.32, 6.39, 36.06], [-0.68, 2.5, 34.72], [3.31, 8.01, 34.38], [-2.67, 5.03, 33.39], [-0.68, 2.07, 32.41], [3.32, 7.51, 32.07], [-0.69, 3.71, 30.84], [3.42, 9.15, 30.31], [-2.71, 6.11, 29.53], [-0.79, 2.86, 27.3], [3.17, 8.44, 28.12], [1.32, 5.89, 46.47], [3.31, 4.91, 46.37], [-4.66, 8.31, 45.37], [1.32, 5.26, 44.39], [-2.68, 10.71, 44.14], [-2.68, 6.84, 42.63], [3.31, 5.68, 42.36], [1.32, 2.67, 41.38], [-2.68, 6.3, 40.4], [3.32, 5.21, 40.06], [-2.68, 7.93, 38.72], [-4.67, 6.83, 38.38], [1.32, 3.85, 37.39], [-2.68, 7.48, 36.4], [-4.67, 6.39, 36.06], [-2.68, 9.11, 34.72], [-4.67, 8.01, 34.38], [1.32, 5.03, 33.39], [-2.72, 8.65, 32.39], [-4.68, 7.52, 32.05], [-2.67, 10.25, 30.64], [1.2, 2.57, 30.28], [1.31, 6.07, 29.59], [-2.57, 9.43, 28.53], [-4.57, 8.6, 28.05], [-0.68, 12.5, 46.47], [1.32, 11.52, 46.37], [-0.67, 8.31, 45.37], [-0.68, 11.86, 44.39], [1.32, 10.71, 44.14], [1.31, 6.84, 42.63], [-4.67, 5.68, 42.36], [-0.68, 9.27, 41.38], [1.32, 6.3, 40.4], [-4.67, 5.21, 40.06], [1.31, 7.93, 38.72], [-0.68, 6.83, 38.38], [-0.68, 10.45, 37.39], [1.32, 7.48, 36.4], [-0.68, 6.39, 36.06], [1.31, 9.11, 34.72], [-0.68, 8.01, 34.38], [-0.68, 11.63, 33.39], [1.36, 8.64, 32.4], [-0.68, 7.5, 32.12], [1.33, 10.25, 30.64], [-0.67, 9.1, 30.48], [-0.67, 12.76, 29.31], [1.24, 9.42, 28.54], [-0.66, 8.34, 28.39]], "largest_force_eV_per_A": 0.079}, "run_times": ["structure search with the learned potential PET-MAD and D3 (219 atoms): 590 s on 16 vCPUs (AMD EPYC).", "r²SCAN+rVV10 potentials and edges of a bulk crystal in our DFT code, 2 runs (5 to 12 atoms): 4 to 5 s each on 16 vCPUs (AMD EPYC).", "HSE06 band edges of a bulk crystal in our DFT code, 2 runs (5 to 12 atoms): 9 s each on 16 vCPUs (AMD EPYC).", "r²SCAN+rVV10 relaxation of a slab in our DFT code, 3 runs (75 to 219 atoms): 57 to 1,311 s each on 16 vCPUs (AMD EPYC, Intel Xeon).", "r²SCAN+rVV10 single point of a slab in our DFT code (219 atoms): 283 s on 60 vCPUs (AMD EPYC).", "r²SCAN+rVV10 single point of a slab in our DFT code, 2 runs (75 to 144 atoms): 67 to 166 s each on 16 vCPUs (AMD EPYC, Intel Xeon)."]}